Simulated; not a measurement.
{"series": "Local modes of C_Al in α-Al₂O₃, by charge", "what_changes": "the charge", "about": "These values are gathered from the members' own records, and the series may have further members that aren't given here. A pair of members is compared in the methods that have both. The methods disagree on it if two put it in opposite orders, each by more than any stated margin, and it's otherwise too close to tell if one is within that margin. Signs are counted likewise. A percentage is null where the mean size is within the margin. Agreement between methods doesn't show that they're right.", "quantities": [{"quantity": "the harmonic wavenumber of the highest local vibrational mode of the defect's light atoms and their neighbours, in cm⁻¹", "methods_and_checks": ["Plane-wave PAW DFT in VASP, by finite displacements, in cells of 64 to 224 sites. Each method relaxes the defect itself, on one fixed lattice. A mode counts as local only outside the host's phonon bands, so a defect with none may still vibrate faster than one whose mode lies in a gap between them. Another method's value is for the mode that is highest in r²SCAN, though it may not be that method's own highest. It's r²SCAN's value times their ratio, which may be from a smaller cell or fewer k-points. A small v is a vacancy. For modes of heavier atoms, r²SCAN passed a check against 45 measured lines in semiconductors, with none in an oxide. It found no mode for one. Its harmonic values of the rest were 2.0% off on average and 9% at worst, and its changes between defects in one host were 8% off, with the right sign in 269 of the 270 that were over 3%. HSE06 was about 2% off, and PBEsol and RPBE 3 to 4% too low."], "members": [{"member": "-1", "note": "In r²SCAN it lies 11% above the host's phonon bands. The light atom with the largest share is C (74%), which is nearest to O at 1.50 Å and O at 1.50 Å.", "r²SCAN": 976.0, "HSE06": 1008.0, "PBEsol": 942.0, "RPBE": 948.0}, {"member": "0", "note": "In r²SCAN it lies 21% above the host's phonon bands. The light atom with the largest share is C (70%), which is nearest to O at 1.41 Å and O at 1.41 Å.", "r²SCAN": 1063.0, "HSE06": 1118.0, "PBEsol": 1073.0, "RPBE": 1054.0}, {"member": "+1", "note": "In r²SCAN it lies 59% above the host's phonon bands. The light atom with the largest share is C (75%), which is nearest to O at 1.30 Å and O at 1.30 Å.", "r²SCAN": 1398.0, "HSE06": 1440.0, "PBEsol": 1389.0, "RPBE": 1373.0}, {"member": "+3", "note": "In r²SCAN it lies 60% above the host's phonon bands. The light atom with the largest share is C (75%), which is nearest to O at 1.30 Å and O at 1.30 Å.", "r²SCAN": 1402.0, "HSE06": 1450.0, "PBEsol": 1387.0, "RPBE": 1373.0}], "agreement": {"margin": 10.0, "all methods": {"on_each_member's_sign": {"agree": 4, "disagree": 0}, "on_each_pair's_order": {"agree": 5, "disagree": 0, "too_close_to_tell": 1}}, "HSE06 against r²SCAN": {"on_each_member's_sign": {"agree": 4, "disagree": 0}, "on_each_pair's_order": {"agree": 5, "disagree": 0, "too_close_to_tell": 1}, "mean_difference": 44.2, "mean_absolute_difference_as_percent_of_the_mean_size": 3.7, "mean_absolute_difference_in_changes_between_members_as_percent_of_their_mean_size": 4.6}, "PBEsol against r²SCAN": {"on_each_member's_sign": {"agree": 4, "disagree": 0}, "on_each_pair's_order": {"agree": 5, "disagree": 0, "too_close_to_tell": 1}, "mean_difference": -12.0, "mean_absolute_difference_as_percent_of_the_mean_size": 1.4, "mean_absolute_difference_in_changes_between_members_as_percent_of_their_mean_size": 8.6}, "RPBE against r²SCAN": {"on_each_member's_sign": {"agree": 4, "disagree": 0}, "on_each_pair's_order": {"agree": 5, "disagree": 0, "too_close_to_tell": 1}, "mean_difference": -22.8, "mean_absolute_difference_as_percent_of_the_mean_size": 1.9, "mean_absolute_difference_in_changes_between_members_as_percent_of_their_mean_size": 3.9}}}]}